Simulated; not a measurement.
{"formula": "La2Mo3O12", "space_group": "P-42_1m", "property": "surface energy and band edges", "of": {"face": "(1 0 0)", "terminations": ["O (out of LaO2), with O at 1.08 Å, MoO (out of MoO2) at 1.42 Å and O at 1.72 Å beneath it as cut", "O (out of MoO2), with O at 0.95 Å, LaO (out of LaO2) at 1.44 Å and Mo at 1.56 Å beneath it as cut"]}, "method": {"name": "r²SCAN on a slab", "program": "dft"}, "notes": ["The cut isn't flat, but goes round some atoms.", "The cut breaks 7.1 La–O (2.38 to 2.56 Å) bonds per nm², for the two new faces together.", "The slab's two sides differ, so its energy and stress are their means, and any pair of numbers is in the order of the terminations.", "The slab is bare and stoichiometric. A learned potential (PET-OMat) chose its cut.", "The remaining notes are on the crystal's structure and ground state.", "In a wide-gap oxide of Ti, V, Nb, Ta, Mo or W, the gap in r²SCAN is typically 0 to 15% below the measured edge of absorption, by our tests."], "caution": "Some of these results are doubtful; see the notes after them.", "structure": {"cell": {"a": 7.67, "c": 10.978}, "sites": [["La", "4e", 0.1911, 0.6911, 0.262], ["Mo", "2a", 0, 0, 0], ["Mo", "4e", 0.2101, 0.7101, 0.6447], ["O", "4e", 0.1984, 0.6984, 0.4854], ["O", "4e", 0.3701, 0.8701, 0.6887], ["O", "8f", 0.0065, 0.7739, 0.7025], ["O", "8f", 0.0419, 0.8174, 0.0931]], "relaxed_in": "r²SCAN", "starting_structure": "a guess, made by putting other elements into another crystal's structure, and relaxing or resizing it with learned potentials", "slab": {"atoms": 102, "thickness_A": 23.0, "surface_cell": {"a": 7.67, "b": 10.98, "gamma": 90.0}}}, "values": {"mean_surface_energy_J_per_m2": null, "ionisation_energy_eV": null, "electron_affinity_eV": null}, "ground_state": {"method": "r²SCAN", "program": "dft", "energy_above_hull_meV_per_atom": 16, "magnetic_order": "none"}, "notes_on_the_results": {"notes": ["As cut, the slab has an electric field inside, from a polar cut or from charge that passes between its sides, and it wasn't relaxed. Another termination of this face needn't have one. Such a field tilts a slab's levels, and makes its energy depend on its thickness. So its figures are unreliable, and none is given as a value.", "The remaining notes are on the crystal's structure and ground state.", "The crystal lies 16 meV per atom above another structure of this formula, in space group C2/c."], "on_the_method": {"known_error": "None applies, since it gives no value."}}, "run_times": {"this_property": ["The learned potential PET-OMat, first guess at the structure, which DFT may not use (34 atoms): 14 s on 4 vCPUs (AMD EPYC).", "The learned potential PET-OMat, screening and relaxations of candidate slabs, 5 runs: from 2.0 min (at most 128 atoms, 1 face) to 8.9 min (at most 200 atoms, 3 faces) on 16 vCPUs (AMD EPYC), summing to 27 min.", "r²SCAN relaxation in a fixed cell, 5 runs (cell with vacuum): from 15 s (34 atoms, 9 k-points, 5 steps) to 2.1 min (102 atoms, 6 k-points, 11 steps) on 16 vCPUs (AMD EPYC), summing to 5.0 min.", "r²SCAN single point, 7 runs: from 18 s (68 atoms, 9 k-points, cell with vacuum) to 9.9 min (102 atoms, 40 k-points, cell with vacuum) on 16 vCPUs, summing to 16 min.", "r²SCAN single point, 5 runs (34 atoms): from 18 s (4 k-points, cell with vacuum) to 28 s (24 k-points) on 4 vCPUs (AMD EPYC), summing to 2.0 min.", "r²SCAN single point with band energies, 2 runs (cell with vacuum): 34 s (68 atoms, 9 k-points, bands at 10 k-points) and 2.2 min (102 atoms, 6 k-points, bands at 14 k-points) on 16 vCPUs (AMD EPYC).", "r²SCAN single point with band energies, 2 runs (34 atoms, bands at 1 k-point): 13 s (8 k-points) and 18 s (18 k-points) on 4 vCPUs (AMD EPYC).", "HSE06 single point with band energies (34 atoms, 8 k-points, bands at 2 k-points): 54 s on 16 vCPUs (AMD EPYC).", "HSE06 single point (34 atoms, 4 k-points, cell with vacuum): 27 s on 16 vCPUs (AMD EPYC).", "Together these used 14 vCPU-hours.", "These runs were for 4 cuts of its faces together."]}}